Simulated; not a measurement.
{"formula": "Pb2IrF8", "space_group": "C2/m", "property": "effective masses", "method": {"name": "r²SCAN without spin–orbit coupling or phonons, as the bare bands' conductivity masses, averaged over each edge's carriers at 300 K", "program": "The DFT code and BoltzTraP2 26.3.1"}, "notes": ["A carrier's mass is the harmonic mean over directions.", "The distance to the next band is the least at one k-point, among the states within 0.1 eV of the edge.", "A density-of-states mass is that of one band with both spins which would hold as many carriers.", "Spin–orbit coupling on its heavy atoms can change the masses markedly.", "The moments are held in their order, which a real crystal may have lost at 300 K. Another order, even of nearly the same energy, can halve or double a heavy mass.", "Coordinates of k are in the reciprocal axes of the conventional cell.", "The remaining notes are on the crystal's structure and ground state.", "The magnetic orders were compared without spin–orbit coupling, which is strong on Ir, and can change which is lowest.", "r²SCAN can choose the wrong magnetic order, or give one to a crystal that really has none."], "caution": "Some of these results are doubtful; see the notes after them.", "values": {"electron_mass_mₑ": 22, "electron_masses_by_direction_mₑ": {"at 25° from c": 17, "at 17° from [101]": 24, "along b": 30}, "electron_density_of_states_mass_mₑ": 8.6, "effective_density_of_conduction_states_at_300_K_per_cm3": 6.4e+20, "conduction_bottom_at": "zone-boundary point k = (0, 0, 0.5)", "distance_to_the_next_conduction_band_of_its_spin_eV": 1.87, "distance_to_the_conduction_bottom_of_the_other_spin_eV": 1.67, "hole_mass_mₑ": 13, "hole_masses_by_direction_mₑ": {"at 6° from c": 5.5, "at 6° from the normal to the bc plane": 39, "along b": 48}, "hole_density_of_states_mass_mₑ": 7.5, "effective_density_of_valence_states_at_300_K_per_cm3": 5.1e+20, "valence_top_at": "zone-boundary point k = (1, 0, 0)", "distance_to_the_next_valence_band_of_its_spin_eV": 0.05, "distance_to_the_valence_top_of_the_other_spin_eV": 0.3}, "structure": {"cell": {"a": 10.451, "b": 7.632, "c": 4.764, "beta": 109.14}, "sites": [["Pb", "4i", 0.3436, 0, 0.6529], ["Ir", "2a", 0, 0, 0], ["F", "4i", 0.1176, 0, 0.766], ["F", "4i", 0.4183, 0, 0.1888], ["F", "8j", 0.12, 0.1788, 0.2489]], "relaxed_in": "r²SCAN", "starting_structure": "a guess, made by putting other elements into another crystal's structure, and relaxing or resizing it with learned potentials"}, "ground_state": {"method": "r²SCAN", "program": "dft", "energy_above_hull_meV_per_atom": 3, "magnetic_order": "ferromagnetic", "kind_of_order_is_decided_in_this_method": false}, "notes_on_the_results": {"notes": ["HSE06 puts the valence top at zone-boundary point k = (0, 0, 0.5), so the holes' masses may differ from these.", "The gap of these bands, 0.42 eV, is well under HSE06's, 1.97, so their edges may be other states than the real ones, or have other shapes.", "The remaining notes are on the crystal's structure and ground state.", "Learned potentials relaxed some other structures of this formula and put them higher, and DFT didn't calculate them, so one may still be lower.", "The magnetic order is undecided, since the lowest states are too close to rank with confidence.", "Without a U, the gap in r²SCAN of a compound with moments on an open d shell can be several times too narrow."], "on_the_method": {"known_error": "We have no test on magnets or on bands as narrow as its electrons' and holes', whose masses depend strongly on the functional, and whose real carriers often hop as small polarons."}}, "run_times": {"this_property": ["r²SCAN single point with band energies, 5 runs (11 atoms, 256 k-points, spin-polarised): from 13 s (bands at 28 k-points) to 24 s (bands at 320 k-points) on 16 vCPUs, summing to 1.7 min.", "BoltzTraP2, band interpolation and Boltzmann transport (11 atoms, 5 bands, 363 irreducible k-points): 5 s on 4 vCPUs (AMD EPYC).", "Together these used 27 vCPU-minutes."]}}